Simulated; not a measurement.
{"formula": "BaPt2P2", "space_group": "P4/nmm", "property": "Bader charges", "method": {"name": "r²SCAN, with Bader's analysis of the density", "program": "our DFT code", "known_error": "In our tests on over 100 crystals, our DFT code's and VASP's mean charges of an element differed by 0.01 e in the median, and by about 0.3 e at most, in perchlorates, where our DFT code's match a calculation with all the electrons."}, "notes": ["Sites are numbered by element in the order of the structure's list, and are given only where an element's atoms differ by 0.05 e or more.", "A Bader charge is not an oxidation state: in a salt it's usually smaller, and in an alloy it also counts how the atoms share the space.", "Our own script averages the atoms' charges, and gives any maximum of the density on a bond between two like atoms of a non-metal or metalloid to those atoms.", "Electrons between the atoms, as in an electride, count as an atom's unless the density has a maximum there.", "The values leave out spin–orbit coupling."], "caution": "The crystal's structure or ground state is in some doubt; see the notes after the results.", "structure": {"origin_choice": 2, "cell": {"a": 4.449, "c": 10.446}, "sites": [["Ba", "2c", 0.25, 0.25, 0.2558], ["Pt", "2a", 0.75, 0.25, 0], ["Pt", "2c", 0.25, 0.25, 0.5804], ["P", "2b", 0.75, 0.25, 0.5], ["P", "2c", 0.25, 0.25, 0.8994]], "relaxed_in": "r²SCAN", "starting_structure": "a guess, made by putting other elements into a known structure and scaling its cell"}, "values": {"mean_charges_e": {"Ba": 1.35, "Pt": -0.49, "P": -0.19}, "charges_of_unlike_sites_e": {"Pt1": -0.44, "Pt2": -0.53, "P1": -0.13, "P2": -0.25}, "mean_basin_volumes_Å3": {"Ba": 24.6, "Pt": 21.6, "P": 17.8}}, "ground_state": {"method": "r²SCAN", "program": "our DFT code", "energy_above_hull_meV_per_atom": 163, "magnetic_order": "none"}, "notes_on_the_results": {"notes": ["The remaining notes are on the crystal's structure and ground state.", "The crystal's relaxation moved far from the starting structure."]}, "run_times": {"this_property": ["Our DFT code, r²SCAN single point with Bader charges (10 atoms, 432 k-points): 30 s on 4 vCPUs (Intel Xeon)."]}}